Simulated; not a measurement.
{"series": "Adsorption of compounds of Ru on fluorinated α-Al₂O₃(0001), with 15.3 bridging F per nm², beyond DFT", "what_changes": "the ligands", "about": "These values are gathered from the members' own records, and the series may have further members that aren't given here. A pair of members is compared in the methods that have both. The methods disagree on it if two put it in opposite orders, each by more than any stated margin, and it's otherwise too close to tell if one is within that margin. Signs are counted likewise. A percentage is null where the mean size is within the margin. Agreement between methods doesn't show that they're right.", "quantities": [{"quantity": "adsorption energy, in eV", "methods_and_checks": ["Plane-wave PAW DFT, with one adsorbate in a periodic slab's cell. A learned potential proposed the poses, r²SCAN+rVV10 relaxed the best, and the other functionals took its lowest structure, which they relaxed again on metals and left as it was elsewhere, so another form may be lower in them. Each value is for the lowest structure found in which the adsorbate stays whole, counted from the clean slab and the free adsorbate, and is negative for binding. A member that reacted in every start, or in effect in its lowest structure, is missing. Reactions weren't searched for and no barrier was calculated, so a member with no remark on a lower product may be only metastable too. Members can also differ in their cell, as each one's coverage shows, and unlike surfaces in their slab's thickness and in how fully they're ended. The methods beyond DFT are single points on r²SCAN+rVV10's structures. The RPA takes the whole slab and PBEsol's orbitals, and rSE adds renormalised single excitations. A CCSD(T)-corrected value is RPA+rSE's on the slab, or failing that r²SCAN+rVV10's, plus CCSD(T)'s difference from it on a capped cluster."], "members": [{"member": "RuO4", "note": "0.7 per nm²; no bond to the surface; in r²SCAN+rVV10 its class is unchecked against measurements; in RPA+rSE its class is unchecked against measurements", "RPA+rSE": -0.28, "RPA": -0.21, "r²SCAN+rVV10": -0.32, "rev-vdW-DF2": -0.23, "RPBE-D3": -0.32, "HSE06-D3": -0.39, "ωB97M-V": -0.31}, {"member": "RuCp2", "note": "0.7 per nm²; no bond to the surface; in r²SCAN+rVV10 its class is unchecked against measurements; in RPA+rSE its class is unchecked against measurements", "RPA+rSE": -0.36, "RPA": -0.29, "r²SCAN+rVV10": -0.42, "rev-vdW-DF2": -0.35, "RPBE-D3": -0.44, "HSE06-D3": -0.54, "ωB97M-V": -0.48}], "agreement": {"margin": 0.05, "all methods": {"on_each_member's_sign": {"agree": 2, "disagree": 0}, "on_each_pair's_order": {"agree": 1, "disagree": 0}}, "RPA against RPA+rSE": {"on_each_member's_sign": {"agree": 2, "disagree": 0}, "on_each_pair's_order": {"agree": 1, "disagree": 0}, "mean_difference": 0.07, "mean_absolute_difference_as_percent_of_the_mean_size": 21.9, "mean_absolute_difference_in_changes_between_members_as_percent_of_their_mean_size": 0.0}, "r²SCAN+rVV10 against RPA+rSE": {"on_each_member's_sign": {"agree": 2, "disagree": 0}, "on_each_pair's_order": {"agree": 1, "disagree": 0}, "mean_difference": -0.05, "mean_absolute_difference_as_percent_of_the_mean_size": 15.6, "mean_absolute_difference_in_changes_between_members_as_percent_of_their_mean_size": 25.0}, "rev-vdW-DF2 against RPA+rSE": {"on_each_member's_sign": {"agree": 2, "disagree": 0}, "on_each_pair's_order": {"agree": 1, "disagree": 0}, "mean_difference": 0.03, "mean_absolute_difference_as_percent_of_the_mean_size": 9.4, "mean_absolute_difference_in_changes_between_members_as_percent_of_their_mean_size": 50.0}, "RPBE-D3 against RPA+rSE": {"on_each_member's_sign": {"agree": 2, "disagree": 0}, "on_each_pair's_order": {"agree": 1, "disagree": 0}, "mean_difference": -0.06, "mean_absolute_difference_as_percent_of_the_mean_size": 18.8, "mean_absolute_difference_in_changes_between_members_as_percent_of_their_mean_size": 50.0}, "HSE06-D3 against RPA+rSE": {"on_each_member's_sign": {"agree": 2, "disagree": 0}, "on_each_pair's_order": {"agree": 1, "disagree": 0}, "mean_difference": -0.145, "mean_absolute_difference_as_percent_of_the_mean_size": 45.3, "mean_absolute_difference_in_changes_between_members_as_percent_of_their_mean_size": 87.5}, "ωB97M-V against RPA+rSE": {"on_each_member's_sign": {"agree": 2, "disagree": 0}, "on_each_pair's_order": {"agree": 1, "disagree": 0}, "mean_difference": -0.075, "mean_absolute_difference_as_percent_of_the_mean_size": 23.4, "mean_absolute_difference_in_changes_between_members_as_percent_of_their_mean_size": 112.5}}}]}